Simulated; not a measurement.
{"title": "Ordered monolayers of R–NH₂ (R = octyl) on bare Cu(100)", "method": "Plane-wave PAW DFT in VASP 6.6.1, at 0 K with no vibrations. rev-vdW-DF2 relaxed the structures, and r²SCAN+rVV10, optB88-vdW and BEEF-vdW are single points on those. The three vdW-DFs use VASP's recommended PAW datasets at 500 eV, and r²SCAN+rVV10 harder ones at 600 eV. The single points have real-space projectors, a dipole correction and on a metal a finer mesh of k-points than the relaxations. Smearing is Gaussian, of 0.15 eV on a metal and otherwise 0.03, and energies are extrapolated to none. At each density, rigid molecules with extended chains were packed from random starts, the learned potential PET-MAD-S with D3 relaxed and varied the best of those, and DFT relaxed the lowest few. The free molecule is the lowest of up to four conformers, with its chain extended. Where a layer seemed to lie too high it had a further start, which was built from a like layer with another tail or on a like face, or came from a longer search on the potential.", "known_errors": "This kind of calculation missed our marks against measured monolayers, each of which was compared at its measured density, or else at the one with the lowest energy per molecule. For 33 layers the change of work function was off by 0.5 to 0.6 eV (69 to 87%, by the functional), mostly too negative, which is about as poor as guessing one value. Only 8 of those were measured from a clean face, and there rev-vdW-DF2 was off by 0.4 eV (56%). The tilts of 22 were off by 23° (109%), mostly too large. The thicknesses of 13 were off by 18%, and the densities of 18 by 19%, both mostly too small. The energies are unchecked. A second, harder search of 55 random layers found a packing over 0.1 eV lower for 3 of them, by up to 0.3 eV (16%). It moved their changes of work function, which depend strongly on the packing, by about 0.14 eV (12%) on average, and by up to 1.6 eV. Finer k-points moved 16 layers' energies by at most 0.02 eV (0.3% on average). The layer is a perfect crystal with at most three molecules in its cell, on a flat face. So small a cell can space the heads unevenly, which overstates a layer's crowding. A real layer has disordered chains, domains and pinholes, and may rebuild the face, as thiolates do on Cu, Ag and Au by binding adatoms. The search started from the stated form of the head, with acidic protons free to move, so another form may be lower. No barrier to forming the layer, or to its falling apart, was calculated. The energies leave out the entropy that a gas loses on binding, and any solvent, so they don't by themselves say which density forms. ", "face": {"name": "bare Cu(100)", "made": "The slab was cut from the bulk crystal, with 4 atomic layers. The lowest 2 are held at the bulk's places. It keeps the lattice constants of r²SCAN+rVV10, and was relaxed again in each layer's own cell."}, "molecule": {"formula": "C₈H₁₉N", "smiles": "NCCCCCCCC", "R": "octyl"}, "equation": "R–NH₂ → RNH₂*", "notation": "* marks what is on the face, and a negative energy is downhill from the clean face and the gas. A tilt is from the face's normal, and the thickness runs from the clean face's highest atom to each molecule's highest, both other than H, and is averaged over the cell's molecules. The change of work function is that of the vacuum level over the face, against that under the slab.", "layers": [{"molecules_per_nm²": 5.26, "area_per_molecule_Å²": 19.0, "molecules_in_the_cell": 2, "k_points": "6×8", "energy_of_the_equation_per_molecule_eV": {"rev-vdW-DF2": -1.25, "r²SCAN+rVV10": -1.36, "optB88-vdW": -1.54, "BEEF-vdW": -0.83}, "energy_per_area_in_rev-vdW-DF2_eV_per_nm²": -6.6, "change_of_work_function_eV": {"rev-vdW-DF2": -2.18, "r²SCAN+rVV10": -2.22, "optB88-vdW": -2.16, "BEEF-vdW": -2.1}, "work_function_of_the_clean_slab_eV": {"rev-vdW-DF2": 4.81, "r²SCAN+rVV10": 4.67, "optB88-vdW": 4.84, "BEEF-vdW": 4.73}, "tilt_of_each_tail_degrees": [24, 18], "thickness_Å": 11.6, "gauche_bonds_within_the_cell's_tails": 0, "each_molecule's_bonds_to_the_face_Å": ["none", "N–Cu 2.08"], "packings_relaxed_with_the_potential": 78, "DFT's_other_packings_above_it_eV_per_molecule": [0.04, 0.09, 0.1], "notes_on_the_results": {"doubts": ["Not every molecule has a bond to the face, going by distances."]}}, {"molecules_per_nm²": 4.51, "area_per_molecule_Å²": 22.2, "molecules_in_the_cell": 2, "k_points": "5×7", "energy_of_the_equation_per_molecule_eV": {"rev-vdW-DF2": -1.26, "r²SCAN+rVV10": -1.34, "optB88-vdW": -1.54, "BEEF-vdW": -0.99}, "energy_per_area_in_rev-vdW-DF2_eV_per_nm²": -5.7, "change_of_work_function_eV": {"rev-vdW-DF2": -1.67, "r²SCAN+rVV10": -1.71, "optB88-vdW": -1.63, "BEEF-vdW": -1.59}, "work_function_of_the_clean_slab_eV": {"rev-vdW-DF2": 4.81, "r²SCAN+rVV10": 4.65, "optB88-vdW": 4.83, "BEEF-vdW": 4.73}, "tilt_of_each_tail_degrees": [36, 33], "thickness_Å": 11.0, "gauche_bonds_within_the_cell's_tails": 0, "each_molecule's_bonds_to_the_face_Å": ["none", "N–Cu 2.09"], "packings_relaxed_with_the_potential": 80, "DFT's_other_packings_above_it_eV_per_molecule": [0.01, 0.02], "notes_on_the_results": {"doubts": ["Not every molecule has a bond to the face, going by distances."]}}, {"molecules_per_nm²": 3.94, "area_per_molecule_Å²": 25.4, "molecules_in_the_cell": 1, "k_points": "8×9", "energy_of_the_equation_per_molecule_eV": {"rev-vdW-DF2": -1.31, "r²SCAN+rVV10": -1.47, "optB88-vdW": -1.6, "BEEF-vdW": -0.83}, "energy_per_area_in_rev-vdW-DF2_eV_per_nm²": -5.2, "change_of_work_function_eV": {"rev-vdW-DF2": -2.38, "r²SCAN+rVV10": -2.44, "optB88-vdW": -2.26, "BEEF-vdW": -2.33}, "work_function_of_the_clean_slab_eV": {"rev-vdW-DF2": 4.82, "r²SCAN+rVV10": 4.66, "optB88-vdW": 4.82, "BEEF-vdW": 4.73}, "tilt_of_each_tail_degrees": [49], "thickness_Å": 8.8, "gauche_bonds_within_the_cell's_tails": 0, "each_molecule's_bonds_to_the_face_Å": ["N–Cu 2.13"], "packings_relaxed_with_the_potential": 68, "DFT's_other_packings_above_it_eV_per_molecule": [0.0, 0.02]}], "between_the_densities": {"molecules_per_nm²_with_the_lowest_energy_per_molecule": {"rev-vdW-DF2": 3.94, "r²SCAN+rVV10": 3.94, "optB88-vdW": 3.94, "BEEF-vdW": 4.51}, "one_density_is_within_0.05_eV_of_the_lowest_in_every_method": false, "energy_of_each_added_molecule_eV": {"from 3.94 to 4.51 per nm²": {"rev-vdW-DF2": -0.9, "r²SCAN+rVV10": -0.4, "optB88-vdW": -1.1, "BEEF-vdW": -2.1}, "from 4.51 to 5.26 per nm²": {"rev-vdW-DF2": -1.2, "r²SCAN+rVV10": -1.5, "optB88-vdW": -1.5, "BEEF-vdW": 0.1}}, "note": "An added molecule's energy is a small difference between two layers, which magnifies their errors several times."}, "structure_of_one_layer": {"molecules_per_nm²": 3.94, "cell_Å": [[2.518, 5.035, 0.0], [-5.035, 0.0, 0.0], [0.0, 0.0, 36.0]], "atoms_Å": ["Cu -1.26 1.26 1.00 held", "Cu 0.00 2.52 2.78 held", "Cu 1.28 3.79 4.64", "Cu -0.02 -0.03 6.58", "Cu -1.26 3.78 1.00 held", "Cu -2.52 0.00 2.78 held", "Cu -1.25 1.25 4.64", "Cu -0.01 2.56 6.40", "Cu -3.78 1.26 1.00 held", "Cu -2.52 2.52 2.78 held", "Cu -1.28 3.79 4.64", "Cu -2.52 -0.00 6.40", "Cu 1.26 3.78 1.00 held", "Cu 0.00 0.00 2.78 held", "Cu -3.79 1.25 4.64", "Cu -2.52 2.48 6.43", "N -2.32 5.40 8.65", "C -2.22 4.33 9.67", "C -3.59 3.85 10.12", "C -3.48 2.78 11.20", "C -4.82 2.37 11.82", "C -4.67 1.36 12.96", "C -5.99 0.90 13.56", "C -5.84 -0.13 14.68", "C -7.17 -0.59 15.26", "H -3.06 6.07 8.89", "H -1.44 5.94 8.60", "H -1.65 4.67 10.55", "H -1.66 3.49 9.21", "H -4.17 4.72 10.52", "H -4.16 3.48 9.24", "H -2.81 3.14 12.01", "H -2.98 1.88 10.78", "H -5.34 3.27 12.20", "H -5.48 1.95 11.04", "H -4.11 0.47 12.60", "H -4.04 1.80 13.76", "H -6.63 0.47 12.76", "H -6.54 1.78 13.95", "H -5.20 0.29 15.48", "H -5.28 -1.01 14.29", "H -7.81 -1.04 14.49", "H -7.72 0.26 15.70", "H -7.03 -1.34 16.06"]}, "run_times": ["rev-vdW-DF2 relaxation of a molecule in VASP, with the learned potential PET-MAD-S choosing the steps, 2 runs (28 atoms): 209 to 240 s each on 32 vCPUs (AMD EPYC, Intel Xeon).", "single points of a molecule in VASP, in rev-vdW-DF2, optB88-vdW, BEEF-vdW (28 atoms): 288 s on 32 vCPUs (AMD EPYC).", "single points of a molecule in VASP, in r²SCAN+rVV10 (28 atoms): 267 s on 32 vCPUs (AMD EPYC).", "search over packings with the learned potential PET-MAD-S and D3, 2 runs (80 to 84 atoms): 419 to 468 s each on 32 vCPUs (AMD EPYC, Intel Xeon).", "rev-vdW-DF2 relaxation in VASP, with the learned potential PET-MAD-S choosing the steps, 7 runs (80 to 84 atoms): 861 to 2,943 s each on 32 vCPUs (AMD EPYC, Intel Xeon).", "rev-vdW-DF2 relaxation in VASP, with the learned potential PET-MAD-S choosing the steps, 12 runs (16 to 44 atoms): 650 to 1,734 s each on 16 vCPUs (AMD EPYC, Intel Xeon).", "single points in VASP, in rev-vdW-DF2, optB88-vdW, BEEF-vdW, 4 runs (80 to 84 atoms): 1,266 to 2,537 s each on 32 vCPUs (AMD EPYC, Intel Xeon).", "single points in VASP, in rev-vdW-DF2, optB88-vdW, BEEF-vdW, 8 runs (16 to 44 atoms): 826 to 3,039 s each on 16 vCPUs (AMD EPYC, Intel Xeon).", "single points in VASP, in r²SCAN+rVV10, 6 runs (16 to 84 atoms): 1,274 to 2,407 s each on 32 vCPUs (AMD EPYC, Intel Xeon).", "single points in VASP, in rev-vdW-DF2, with spin, 2 runs (80 to 84 atoms): 619 to 852 s each on 32 vCPUs (AMD EPYC, Intel Xeon).", "search over packings with the learned potential PET-MAD-S and D3 (44 atoms): 211 s on 16 vCPUs (Intel Xeon).", "single points in VASP, in rev-vdW-DF2, with spin (44 atoms): 916 s on 16 vCPUs (AMD EPYC)."]}